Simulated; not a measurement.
{"formula": "CdSbAt", "space_group": "P2_1/m", "property": "Bader charges", "method": {"name": "r²SCAN+rVV10, with Bader's analysis of the density", "program": "our DFT code", "known_error": "In our tests on over 100 crystals, our DFT code's and VASP's mean charges of an element differed by 0.01 e in the median, and by about 0.3 e at most, in perchlorates, where our DFT code's match a calculation with all the electrons."}, "notes": ["A Bader charge is not an oxidation state: in a salt it's usually smaller, and in an alloy it also counts how the atoms share the space.", "Our own script averages the atoms' charges, and gives any maximum of the density on a bond between two like atoms of a non-metal or metalloid to those atoms.", "The values leave out spin–orbit coupling.", "The remaining notes are on the crystal's structure and ground state.", "Nearly all the compounds of At from which the hull is built are copies of like elements' compounds, so a missing competing phase is likelier than usual.", "Spin–orbit coupling, left out unless a result names it, is strong in At. In our r²SCAN tests it raised four astatides' formation energies by 0.2 eV per At atom, lowered KAtF₄'s by as much, and narrowed the astatides' gaps by up to 0.9 eV.", "The ground state's two gaps alone don't show whether spin–orbit coupling has inverted the bands.", "With spin–orbit coupling a gap in r²SCAN+rVV10 is usually too narrow, unless the bands are inverted, so it needn't be nearer the real one than the gap without."], "caution": "The crystal's structure or ground state is in some doubt; see the notes after the results.", "values": {"mean_charges_e": {"Cd": 0.5, "Sb": -0.13, "At": -0.37}, "mean_basin_volumes_Å3": {"Cd": 26.0, "Sb": 37.5, "At": 53.4}}, "structure": {"cell": {"a": 4.885, "b": 4.328, "c": 11.493, "beta": 105.67}, "sites": [["Cd", "2e", 0.1828, 0.25, 0.2084], ["Sb", "2e", 0.592, 0.25, 0.0823], ["At", "2e", 0.8421, 0.25, 0.6247]], "relaxed_in": "r²SCAN+rVV10", "starting_structure": "a guess, made by putting other elements into another crystal's structure, with its cell estimated from like compounds, by learned potentials and a fit to DFT's volumes"}, "ground_state": {"method": "r²SCAN+rVV10", "program": "our DFT code", "energy_above_hull_meV_per_atom": 38, "magnetic_order": "none"}, "notes_on_the_results": {"notes": ["The remaining notes are on the crystal's structure and ground state.", "In r²SCAN+rVV10, a gap as narrow as this crystal's is often half the real one, or less."]}, "run_times": {"this_property": ["Our DFT code, r²SCAN+rVV10 single point with Bader charges (6 atoms, 168 k-points): 28 s on 4 vCPUs (AMD EPYC)."]}}